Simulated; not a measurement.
{"reaction": "NbCl5 + SiH3 → NbCl4 + SiH3Cl", "what": "Abstraction in the gas: SiH3 takes Cl from Nb.", "about": "One reaction of two uncharged molecules in the gas. The first is a precursor for atomic layer or chemical vapour deposition, a fragment of one or the product of its earlier exchanges, and the other a co-reactant, etchant, by-product or radical that it may meet. Such reactions run where doses overlap, and are only analogues of those on a surface. The reaction was listed by rule, so the same pair may react faster in another way, and its molecules may never have been made. Each is taken as a monomer, though some, such as BH3 and many of Al's, dimerise. Formulas show which atoms are joined, and no multiple bonds.", "method": {"program": "PySCF 2.15.1, in Gaussian basis sets with density fitting. Elements beyond Kr have scalar-relativistic core potentials, and lighter ones no relativity.", "search": "The learned potential OrbMol-v2 searched each molecule's shapes, conformers and spins. It sought the path from random guesses with the bonds half made, and by drawing the free molecules together, and followed each saddle down on both sides. Isomers of one complex are taken to interconvert freely.", "structures": "The lowest few forms of each molecule and the lowest path's saddles were relaxed in ωB97X-D3(BJ), in def2-TZVP with def2-SVP on C and H. So were that path's intermediates, and the reactants' complex and the deepest one where the potential binds them by over 34 kJ/mol, in one whole spin. That functional also gave the harmonic vibrations (by finite differences), the dipoles, the Mayer bond orders and the Hirshfeld charges, whose free atoms are spherical, spin-restricted Hartree–Fock ones.", "energies": "Single points on those structures in def2-TZVPD, with no counterpoise correction. ωB97M-V is the main method, and each molecule has the spin that is lowest in it. Open shells are unrestricted, and so is a singlet saddle, pair's complex or molecule with a partly filled d shell, where ωB97X-D3(BJ) finds that lower. Those states were tested for stability only in that functional, from which the others start. The d⁰ molecules of Cr, Ru and Os were tested too, unless a doubt says otherwise, but are taken as open shells only where all four functionals prefer that by 8 kJ/mol or more, since exact exchange favours it. Other singlet molecules are restricted and untested. r²SCAN has no exact exchange, and usually puts barriers too low. Spin–orbit coupling is left out, but for the levels of free O, OH and halogen atoms, which are from separate first-order PBE0 runs in our DFT code.", "CCSD(T)": "On restricted Hartree–Fock orbitals with a frozen core, in def2-TZVPP, plus MP2's change on going to def2-QZVPP. It isn't extrapolated to a complete basis. Transition metals' outer s and p shells, and the d shells of Ga to Br and In to I, are correlated in these valence bases with no counterpoise correction, which overbinds their saddles and complexes (by up to 26 kJ/mol, or 39%, in a few tests in MP2).", "thermal_terms": "Ideal gases at 1 bar, of rigid rotors with unscaled harmonic vibrations, each in one conformer. The entropy of modes under about 100 cm⁻¹ is damped by Grimme's formula. All the methods share these terms.", "rates": "Transition-state theory from the free reactants over each saddle, with Eckart's tunnelling. That is in series with their meeting, as hard spheres 5 Å across, and with the products' parting, by detailed balance with such a meeting (or for a single product, with its falling apart at kT/h). They're forward rates, in the limit of high pressure, with any complex in a steady state. An error of 10 kJ/mol changes one eightfold at 300 °C. The shared entropies' error can be tenfold too, and isn't in the spread."}, "known_errors": ["Against measurements on small molecules, ωB97M-V missed three of our five marks. Its reaction enthalpies are off by 7 kJ/mol on average (8%) in 27 cases with no transition metal, which passed, and by 20 (24%) in 14 with one, which missed. Its 16 rates of abstraction are off threefold on average, which passed. Its 12 other rates are off twentyfold, and their changes between like cases by 106%, which missed. The worst are its only two of transition metals: Ti(NMe2)4 with NH3 is ten million times too slow, for no known reason, and Fe(CO)4 with H2, which changes spin, 20,000 times too fast. Its 20 activation energies are off by 7 kJ/mol (42%), which missed. In that order CCSD(T), which lacks that Ti case, is off by 6%, 16%, elevenfold, eightfold and 21%. Four more cases have no calculated rate. Nearly all the rates are of silanes and germanes, and none is of Mo, W, Ru, Rh or Ir, nor of an exchange between centres, a silylation, an addition to an oxo or a transfer of O.", "In 47 random cases with a rate, most of them small, a separate search from other random starts gave one over ten times higher in 1 (2%), by 300,000 times, and over ten times lower in 2.", "DFT refines only the potential's lowest saddle for a stage, unless that fails. "], "molecules": {"NbCl5": {"spin": "singlet", "reacting_bonds": ["Nb–Cl 2.30 Å, order 1.13"], "charges_e": ["Nb +0.74"], "dipole_D": 0.02, "symmetry_number": 6}, "SiH3": {"spin": "doublet", "dipole_D": 0.01, "symmetry_number": 3}, "NbCl4": {"spin": "doublet", "charges_e": ["Nb +0.67"], "dipole_D": 0.01, "symmetry_number": 4}, "SiH3Cl": {"spin": "singlet", "reacting_bonds": ["Si–Cl 2.05 Å, order 1.13"], "charges_e": ["Si +0.34"], "dipole_D": 1.34, "symmetry_number": 3}}, "reaction_enthalpy_at_298_K_kJ_mol": {"ωB97M-V": -197.9, "PW6B95-D3(BJ)": -172.7, "PBE0-D3(BJ)": -165.7, "r²SCAN-D4": -137.5, "CCSD(T)": -172.9, "range": "60.4 kJ/mol, 36% of their mean size", "signs": "agree"}, "of_which_zero_point_kJ_mol": 8.5, "reaction_entropy_at_298_K_J_mol_K": 19.3, "ωB97M-V_reaction_free_energy_at_1_bar_kJ_mol": {"100 °C": -204.9, "200 °C": -206.3, "300 °C": -207.6, "400 °C": -208.7}, "paths": [{"whole_spin": "doublet", "tries": 80, "path": "The lowest found. A lower one may exist.", "stages": [{"no_saddle_in_DFT": "On the potential the free reactants can fall together into the products' complex with no barrier. ωB97X-D3(BJ) single points at 17 places on that approach, from +2 to -229 kJ/mol over those molecules in their lowest spins, rise by 8 kJ/mol, so there may be a barrier of up to about that, but a search from their top found no saddle of this reaction."}], "lowest_complexes_found": [{"what": "the products' complex", "enthalpy_over_the_free_reactants_at_298_K_kJ_mol": {"ωB97M-V": -218.3, "PW6B95-D3(BJ)": -193.0, "PBE0-D3(BJ)": -183.5, "r²SCAN-D4": -151.1, "range": "67.2 kJ/mol, 36% of their mean size", "signs": "agree"}, "entropy_at_298_K_J_mol_K": -123.2, "parting": ["Nb–Cl 2.78 Å, order 0.31"], "forming": ["Si–Cl 2.10 Å, order 0.95"], "charge_on_the_first_reactants_atoms_e": -0.18, "spin_on_them": 1.0}]}], "rates": {"no_saddle": "The methods enter only by the reaction's free energy, so their agreement says nothing of the rate's error.", "°C": [100, 200, 300, 400], "log10_rate_constant_cm3_per_molecule_and_s": {"hard spheres": [-9.4, -9.3, -9.3, -9.3]}, "ωB97M-V_log10_chance_per_collision": [0.0, 0.0, 0.0, 0.0], "ωB97M-V_limited_at_300_°C_by": "the reactants' meeting, so this is only a ceiling, and the need to line up can make the real rate far lower"}, "doubts": ["Some of these results are doubtful; see the notes after them."], "notes_on_the_results": {"doubts": ["A stage of the doublet path has no saddle in DFT, and its rate takes that stage to be no bottleneck."]}, "run_times": ["search over shapes, conformers and spins, with the learned potential OrbMol-v2, 4 runs (4 to 6 atoms): 12 to 19 s each on 4 vCPUs (AMD EPYC).", "ωB97X-D3(BJ) relaxations and vibrations, and single points in four functionals, in PySCF (6 atoms): 462 s on 8 vCPUs (AMD EPYC).", "ωB97X-D3(BJ) relaxations and vibrations, and single points in four functionals, in PySCF, 2 runs (4 to 5 atoms): 22 to 37 s each on 4 vCPUs (AMD EPYC).", "ωB97X-D3(BJ) relaxations and vibrations, and single points in four functionals, in PySCF (5 atoms): 750 s on 16 vCPUs (AMD EPYC).", "search for a reaction's path, with the learned potential OrbMol-v2 (10 atoms): 119 s on 16 vCPUs (Intel Xeon).", "ωB97X-D3(BJ) single points along a path, and a saddle search from its top, in PySCF (10 atoms): 3,923 s on 8 vCPUs (AMD EPYC).", "ωB97X-D3(BJ) relaxation of a complex, its vibrations, and single points in four functionals, in PySCF (10 atoms): 2,630 s on 8 vCPUs (Intel Xeon).", "CCSD(T) in a triple-zeta basis, and MP2 in that and a quadruple-zeta one, in PySCF, 2 runs (5 to 6 atoms): 583 to 1,445 s each on 16 vCPUs (AMD EPYC).", "CCSD(T) in a triple-zeta basis, and MP2 in that and a quadruple-zeta one, in PySCF, 2 runs (4 to 5 atoms): 16 to 24 s each on 4 vCPUs (AMD EPYC)."]}